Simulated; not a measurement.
{"material": "amorphous Al₃₉Si₃₉La₂₂ oxynitride with 34% N", "family": "silicate, aluminate and oxynitride glasses", "design": {"Al": 39, "Mg": 0, "Sr": 0, "La": 22, "Y": 0, "Sc": 0, "Ta": 0, "Ti": 0, "nitrogen": 34}, "nominal_atomic_percent": {"Al": 15.93, "Si": 15.93, "La": 8.98, "O": 39.05, "N": 20.11}, "method": "One small cell of this glass, which a learned potential quenched from the melt. r²SCAN in the DFT code relaxed the atoms without spin, in a cell whose volume the potential had set, and HSE06 was run on the result. A gap lies between a cell's highest filled and lowest empty levels at Γ, so tail and defect states count. The formation energy is from the elements' crystals and O₂ and N₂ molecules, with no correction. The quench is many orders of magnitude faster than any real melt's, and the glass has no hydrogen or pores, so a deposited film may be denser or lighter. This composition may crystallise, unmix or lose nitrogen when it is really melted.", "check_against_measurements": "None of these values has been checked against measurements.", "atoms_in_the_cell": {"Al": 13, "La": 8, "N": 17, "O": 32, "Si": 13}, "shows_crystalline_order": false, "formation_energy_ev_per_atom": -2.512, "r2scan_gap_ev": 3.031, "hse06_gap_ev": 3.923, "relaxation": {"converged": true, "steps": 8, "energy_change_ev": -0.094, "largest_force_left_ev_per_angstrom": 0.025}, "structure_from_the_learned_potential": {"cubic_cell_side_angstrom": 10.299, "positions_angstrom": {"Al": [[7.315, 9.968, 1.587], [8.887, 5.771, 0.682], [7.476, 8.844, 8.848], [2.453, 4.291, 7.608], [4.125, 3.914, 2.289], [0.936, 9.43, 5.69], [5.222, 0.226, 9.721], [0.081, 0.364, 2.694], [5.376, 5.988, 4.811], [1.583, 2.433, 3.052], [2.242, 1.64, 6.238], [7.545, 1.87, 8.069], [4.201, 9.613, 6.821]], "La": [[1.608, 5.917, 1.914], [5.682, 1.768, 4.369], [10.284, 3.353, 9.375], [7.954, 5.554, 7.187], [1.847, 7.442, 8.468], [9.602, 2.646, 5.366], [8.838, 7.781, 3.595], [5.571, 7.289, 1.22]], "N": [[3.766, 0.18, 0.508], [5.378, 4.606, 3.478], [10.128, 4.631, 1.493], [5.671, 9.626, 5.607], [5.179, 5.994, 9.339], [6.74, 8.871, 2.945], [1.872, 0.785, 2.087], [7.463, 6.048, 1.85], [3.992, 8.107, 7.834], [4.29, 10.086, 3.427], [6.477, 9.273, 0.012], [10.029, 2.179, 2.878], [7.652, 10.272, 7.569], [9.395, 8.867, 9.028], [9.201, 9.774, 1.559], [3.99, 3.555, 8.523], [8.255, 3.095, 0.644]], "O": [[3.647, 4.995, 0.88], [4.736, 7.421, 4.028], [0.917, 7.739, 6.289], [0.042, 0.203, 6.807], [0.27, 9.594, 4.091], [1.699, 5.241, 8.915], [8.555, 3.241, 7.422], [2.41, 3.969, 2.904], [8.263, 8.553, 5.609], [9.982, 7.28, 0.893], [4.115, 2.16, 2.509], [7.805, 0.938, 5.094], [1.49, 1.929, 4.73], [0.969, 6.556, 4.003], [6.378, 1.689, 9.529], [5.495, 3.578, 0.64], [2.289, 5.512, 6.288], [1.309, 9.199, 0.165], [8.066, 3.769, 3.342], [6.744, 7.557, 7.953], [6.61, 1.319, 1.816], [7.22, 5.964, 4.572], [6.196, 2.487, 7.032], [3.884, 2.253, 6.139], [1.463, 1.512, 9.707], [2.533, 10.135, 6.261], [5.346, 5.939, 6.562], [1.429, 2.887, 7.207], [9.133, 1.338, 8.939], [9.942, 5.329, 5.914], [8.867, 5.585, 9.246], [4.543, 0.681, 8.061]], "Si": [[3.628, 0.598, 2.188], [4.571, 4.526, 9.834], [5.376, 8.959, 3.979], [5.196, 6.92, 7.916], [6.749, 2.468, 0.652], [7.367, 9.853, 5.92], [9.141, 3.349, 2.054], [9.949, 8.85, 0.352], [9.345, 10.293, 8.073], [2.056, 0.419, 0.371], [4.689, 2.32, 7.576], [7.036, 5.056, 3.161], [0.979, 6.201, 5.58]]}}, "structure_relaxed_by_dft": {"cubic_cell_side_angstrom": 10.299, "positions_angstrom": {"Al": [[7.314, 9.962, 1.588], [8.886, 5.761, 0.669], [7.461, 8.851, 8.836], [2.46, 4.304, 7.643], [4.122, 3.911, 2.274], [0.932, 9.434, 5.684], [5.222, 0.213, 9.737], [0.078, 0.359, 2.7], [5.384, 6.005, 4.809], [1.582, 2.431, 3.047], [2.227, 1.648, 6.251], [7.543, 1.869, 8.053], [4.206, 9.608, 6.825]], "La": [[1.604, 5.908, 1.868], [5.67, 1.758, 4.376], [10.269, 3.334, 9.355], [7.996, 5.607, 7.181], [1.829, 7.434, 8.437], [9.601, 2.684, 5.355], [8.826, 7.784, 3.557], [5.556, 7.272, 1.256]], "N": [[3.769, 0.177, 0.535], [5.367, 4.643, 3.455], [10.118, 4.628, 1.504], [5.674, 9.634, 5.609], [5.204, 5.989, 9.337], [6.719, 8.87, 2.946], [1.867, 0.785, 2.086], [7.472, 6.052, 1.851], [4.002, 8.099, 7.832], [4.272, 10.119, 3.476], [6.479, 9.258, 0.016], [10.031, 2.179, 2.878], [7.65, 10.275, 7.563], [9.372, 8.872, 9.038], [9.205, 9.757, 1.566], [3.996, 3.553, 8.531], [8.242, 3.12, 0.652]], "O": [[3.669, 5.005, 0.875], [4.73, 7.433, 4.023], [0.887, 7.739, 6.263], [0.048, 0.197, 6.825], [0.271, 9.588, 4.089], [1.722, 5.246, 8.967], [8.55, 3.251, 7.413], [2.396, 3.966, 2.871], [8.26, 8.545, 5.594], [9.974, 7.274, 0.875], [4.107, 2.167, 2.52], [7.815, 0.93, 5.078], [1.495, 1.936, 4.732], [1.027, 6.534, 3.985], [6.385, 1.681, 9.523], [5.5, 3.564, 0.65], [2.283, 5.554, 6.351], [1.319, 9.178, 0.171], [8.053, 3.764, 3.355], [6.752, 7.559, 7.935], [6.6, 1.31, 1.81], [7.217, 5.964, 4.566], [6.188, 2.47, 7.022], [3.874, 2.244, 6.164], [1.463, 1.481, 9.692], [2.532, 10.135, 6.272], [5.359, 5.938, 6.558], [1.422, 2.92, 7.204], [9.114, 1.338, 8.952], [9.97, 5.308, 5.869], [8.885, 5.568, 9.232], [4.536, 0.667, 8.082]], "Si": [[3.623, 0.615, 2.21], [4.587, 4.524, 9.836], [5.362, 8.971, 3.994], [5.21, 6.912, 7.913], [6.751, 2.455, 0.645], [7.375, 9.853, 5.914], [9.134, 3.348, 2.062], [9.957, 8.842, 0.351], [9.34, 0.002, 8.082], [2.061, 0.412, 0.371], [4.69, 2.313, 7.589], [7.033, 5.062, 3.165], [1.0, 6.201, 5.558]]}}, "run_times": ["a learned potential's quench at 7 K/ps in LAMMPS, 4 melts to a run, 4 runs (397 to 399 atoms): 3,567 to 5,921 s each on 4 vCPUs (AMD EPYC).", "a learned potential's quench of 6 small cells in LAMMPS (81 atoms): 324 s on 4 vCPUs (AMD EPYC).", "r²SCAN relaxation, 6 runs (81 to 83 atoms): 23 to 82 s each on 16 vCPUs (AMD EPYC, Intel Xeon).", "r²SCAN single point, 6 runs (81 to 83 atoms): 6 to 13 s each on 16 vCPUs (AMD EPYC, Intel Xeon).", "HSE06 single point, 6 runs (81 to 83 atoms): 14 to 27 s each on 16 vCPUs (AMD EPYC)."]}